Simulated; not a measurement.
{"series": "Pairs of As on a site of Ge with a defect on a site of Ge in rutile GeO2, at the charge 0", "what_changes": "the partner", "about": "These values are gathered from the members' own records, and the series may have further members that aren't given here. A pair of members is compared in the methods that have both. The methods disagree on it if two put it in opposite orders, each by more than any stated margin, and it's otherwise too close to tell if one is within that margin. Signs are counted likewise. A percentage is null where the mean size is within the margin. Agreement between methods doesn't show that they're right.", "quantities": [{"quantity": "the relaxation volume, in Å³", "methods_and_checks": ["Plane-wave PAW DFT, from supercells' stresses, with each method on its own lattice. Against measurements, and as a share of their mean size, HSE06 missed the volumes of 12 dopants in Si, Ge, GaAs and diamond by 20% on average, the pressure shifts of 16 levels in Si, Ge, GaAs and InP by 19%, and the traceless dipoles of 6 defects in Si and diamond by 26%, with every clear sign right. Most of those levels' shifts are largely the band's own. No other host was checked, and so no oxide or nitride."], "members": [{"member": "Al on a site of Ge", "HSE06": -1.7, "DD-r²SCAN": -1.6, "r²SCAN": -1.6}, {"member": "As on a site of Ge", "HSE06": 9.0, "DD-r²SCAN": 8.8, "r²SCAN": 9.5}, {"member": "Ga on a site of Ge", "HSE06": 1.5, "DD-r²SCAN": 1.3, "r²SCAN": 1.5}, {"member": "Sb on a site of Ge", "HSE06": 17.2, "DD-r²SCAN": 16.9, "r²SCAN": 17.6}], "agreement": {"margin": 0.7, "all methods": {"on_each_member's_sign": {"agree": 4, "disagree": 0}, "on_each_pair's_order": {"agree": 6, "disagree": 0}}, "DD-r²SCAN against HSE06": {"on_each_member's_sign": {"agree": 4, "disagree": 0}, "on_each_pair's_order": {"agree": 6, "disagree": 0}, "mean_difference": -0.15, "mean_absolute_difference_as_percent_of_the_mean_size": 2.7, "mean_absolute_difference_in_changes_between_members_as_percent_of_their_mean_size": 1.9}, "r²SCAN against HSE06": {"on_each_member's_sign": {"agree": 4, "disagree": 0}, "on_each_pair's_order": {"agree": 6, "disagree": 0}, "mean_difference": 0.25, "mean_absolute_difference_as_percent_of_the_mean_size": 3.4, "mean_absolute_difference_in_changes_between_members_as_percent_of_their_mean_size": 2.8}}}]}